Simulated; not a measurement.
{"series": "Wet etching by F⁻, with 1 further water molecule: Si–NHSiH₃, with NH₂ or OH on the centre", "what_changes": "the number of OH groups on the centre", "about": "These values are gathered from the members' own records, and the series may have further members that aren't given here. A pair of members is compared in the methods that have both. The methods disagree on it if two put it in opposite orders, each by more than any stated margin, and it's otherwise too close to tell if one is within that margin. Signs are counted likewise. A percentage is null where the mean size is within the margin. Agreement between methods doesn't show that they're right.", "quantities": [{"quantity": "the free-energy barrier at 25 °C, in kJ/mol, as the largest rise from the separate reactants, their complex or an intermediate", "methods_and_checks": ["Each cluster is a free molecule, whose name gives the bond that breaks after a dash, or as atoms 1 and 2 of its SMILES, and one step's rate isn't a film's etch rate. The functionals' values are def2-TZVPD single points by PySCF 2.15.1, in SMD water unless another continuum is named, on B3LYP-D4's structures, which a learned potential proposed, and with B3LYP-D4's vibrations. Any CCSD(T) is Psi4 1.11's DLPNO, with MP2's correction to the basis limit and ωB97M-V's solvation. The separate reactants are the cluster alone, and the etchant with its waters, each at 1 mol/L but for water, which is pure. Every method's barrier is along the path whose top is the lowest found by ωB97M-V, though it may start from a minimum beside that path, and every method's highest free energy is on that same path, which needn't be the lowest by the other methods. These calculations missed their check against measurements. ωB97M-V's barriers are 13 kJ/mol (17%) off on average for molecules in water, and order 49 of 53 clearly different pairs rightly, but its differences are about as far off as the measured ones are large. Against films' etch rates it's 27 kJ/mol (30%) off for Si, Ge and their compounds, and 44 (54%) too low for metals' oxides. It orders only 24 of 35 clear pairs of films rightly, and wrongly makes nitride faster than silica in dilute HF, and Ge slower than Si in H₂O₂.", "The continuum alone hydrates a small ion too weakly, so with few waters the separate reactants lie too high, by tens of kJ/mol where there are none, and the levels above them are too low. The barrier can still be much higher, with so little water to carry a proton or hydrate the group that leaves."], "members": [{"member": "Si(NH₂)₂(OH)–NHSiH₃", "note": "Associative.", "ωB97M-V": 47.4, "PBE0-D3(BJ)": 52.9, "r²SCAN-D4": 46.5, "LC-ωPBE-D3(BJ)": 53.4, "CCSD(T)": 47.3, "ωB97M-V in C-PCM": 57.2}, {"member": "Si(OH)₃–NHSiH₃", "note": "Associative.", "ωB97M-V": 47.7, "PBE0-D3(BJ)": 52.1, "r²SCAN-D4": 46.4, "LC-ωPBE-D3(BJ)": 50.0, "CCSD(T)": 49.4, "ωB97M-V in C-PCM": 58.2}], "agreement": {"margin": 4.0, "all methods": {"on_each_member's_sign": {"agree": 2, "disagree": 0}, "on_each_pair's_order": {"agree": 0, "disagree": 0, "too_close_to_tell": 1}}, "PBE0-D3(BJ) against ωB97M-V": {"on_each_member's_sign": {"agree": 2, "disagree": 0}, "on_each_pair's_order": {"agree": 0, "disagree": 0, "too_close_to_tell": 1}, "mean_difference": 4.95, "mean_absolute_difference_as_percent_of_the_mean_size": 10.4, "mean_absolute_difference_in_changes_between_members_as_percent_of_their_mean_size": null}, "r²SCAN-D4 against ωB97M-V": {"on_each_member's_sign": {"agree": 2, "disagree": 0}, "on_each_pair's_order": {"agree": 0, "disagree": 0, "too_close_to_tell": 1}, "mean_difference": -1.1, "mean_absolute_difference_as_percent_of_the_mean_size": 2.3, "mean_absolute_difference_in_changes_between_members_as_percent_of_their_mean_size": null}, "LC-ωPBE-D3(BJ) against ωB97M-V": {"on_each_member's_sign": {"agree": 2, "disagree": 0}, "on_each_pair's_order": {"agree": 0, "disagree": 0, "too_close_to_tell": 1}, "mean_difference": 4.15, "mean_absolute_difference_as_percent_of_the_mean_size": 8.7, "mean_absolute_difference_in_changes_between_members_as_percent_of_their_mean_size": null}, "CCSD(T) against ωB97M-V": {"on_each_member's_sign": {"agree": 2, "disagree": 0}, "on_each_pair's_order": {"agree": 0, "disagree": 0, "too_close_to_tell": 1}, "mean_difference": 0.8, "mean_absolute_difference_as_percent_of_the_mean_size": 1.9, "mean_absolute_difference_in_changes_between_members_as_percent_of_their_mean_size": null}, "ωB97M-V in C-PCM against ωB97M-V": {"on_each_member's_sign": {"agree": 2, "disagree": 0}, "on_each_pair's_order": {"agree": 0, "disagree": 0, "too_close_to_tell": 1}, "mean_difference": 10.2, "mean_absolute_difference_as_percent_of_the_mean_size": 21.3, "mean_absolute_difference_in_changes_between_members_as_percent_of_their_mean_size": null}}}, {"quantity": "the path's highest free energy above the separate reactants at 25 °C, in kJ/mol", "methods_and_checks": ["Each cluster is a free molecule, whose name gives the bond that breaks after a dash, or as atoms 1 and 2 of its SMILES, and one step's rate isn't a film's etch rate. The functionals' values are def2-TZVPD single points by PySCF 2.15.1, in SMD water unless another continuum is named, on B3LYP-D4's structures, which a learned potential proposed, and with B3LYP-D4's vibrations. Any CCSD(T) is Psi4 1.11's DLPNO, with MP2's correction to the basis limit and ωB97M-V's solvation. The separate reactants are the cluster alone, and the etchant with its waters, each at 1 mol/L but for water, which is pure. Every method's barrier is along the path whose top is the lowest found by ωB97M-V, though it may start from a minimum beside that path, and every method's highest free energy is on that same path, which needn't be the lowest by the other methods. These calculations missed their check against measurements. ωB97M-V's barriers are 13 kJ/mol (17%) off on average for molecules in water, and order 49 of 53 clearly different pairs rightly, but its differences are about as far off as the measured ones are large. Against films' etch rates it's 27 kJ/mol (30%) off for Si, Ge and their compounds, and 44 (54%) too low for metals' oxides. It orders only 24 of 35 clear pairs of films rightly, and wrongly makes nitride faster than silica in dilute HF, and Ge slower than Si in H₂O₂.", "The continuum alone hydrates a small ion too weakly, so with few waters the separate reactants lie too high, by tens of kJ/mol where there are none, and the levels above them are too low. The barrier can still be much higher, with so little water to carry a proton or hydrate the group that leaves."], "members": [{"member": "Si(NH₂)₂(OH)–NHSiH₃", "ωB97M-V": 45.9, "PBE0-D3(BJ)": 47.3, "r²SCAN-D4": 36.8, "LC-ωPBE-D3(BJ)": 53.4, "CCSD(T)": 45.2, "ωB97M-V in C-PCM": 57.0}, {"member": "Si(OH)₃–NHSiH₃", "ωB97M-V": 33.9, "PBE0-D3(BJ)": 34.4, "r²SCAN-D4": 23.5, "LC-ωPBE-D3(BJ)": 40.1, "CCSD(T)": 33.7, "ωB97M-V in C-PCM": 41.2}], "agreement": {"margin": 4.0, "all methods": {"on_each_member's_sign": {"agree": 2, "disagree": 0}, "on_each_pair's_order": {"agree": 1, "disagree": 0}}, "PBE0-D3(BJ) against ωB97M-V": {"on_each_member's_sign": {"agree": 2, "disagree": 0}, "on_each_pair's_order": {"agree": 1, "disagree": 0}, "mean_difference": 0.95, "mean_absolute_difference_as_percent_of_the_mean_size": 2.4, "mean_absolute_difference_in_changes_between_members_as_percent_of_their_mean_size": 7.5}, "r²SCAN-D4 against ωB97M-V": {"on_each_member's_sign": {"agree": 2, "disagree": 0}, "on_each_pair's_order": {"agree": 1, "disagree": 0}, "mean_difference": -9.75, "mean_absolute_difference_as_percent_of_the_mean_size": 24.4, "mean_absolute_difference_in_changes_between_members_as_percent_of_their_mean_size": 10.8}, "LC-ωPBE-D3(BJ) against ωB97M-V": {"on_each_member's_sign": {"agree": 2, "disagree": 0}, "on_each_pair's_order": {"agree": 1, "disagree": 0}, "mean_difference": 6.85, "mean_absolute_difference_as_percent_of_the_mean_size": 17.2, "mean_absolute_difference_in_changes_between_members_as_percent_of_their_mean_size": 10.8}, "CCSD(T) against ωB97M-V": {"on_each_member's_sign": {"agree": 2, "disagree": 0}, "on_each_pair's_order": {"agree": 1, "disagree": 0}, "mean_difference": -0.45, "mean_absolute_difference_as_percent_of_the_mean_size": 1.1, "mean_absolute_difference_in_changes_between_members_as_percent_of_their_mean_size": 4.2}, "ωB97M-V in C-PCM against ωB97M-V": {"on_each_member's_sign": {"agree": 2, "disagree": 0}, "on_each_pair's_order": {"agree": 1, "disagree": 0}, "mean_difference": 9.2, "mean_absolute_difference_as_percent_of_the_mean_size": 23.1, "mean_absolute_difference_in_changes_between_members_as_percent_of_their_mean_size": 31.7}}}]}